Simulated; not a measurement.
{"material": "P2₁/c La₂SiO₅(10-1) on R-3 ZnTiO₃(10-14)", "family": "junctions of semiconductors and insulators", "design": {"substrate": "ZnTiO3", "film": "La2SiO5", "fit": 1}, "method": "One abrupt interface between two stoichiometric slabs in vacuum, at 0 K, with the film strained to the substrate. Indices are on the axes of each space group's standard setting. Each crystal was relaxed beforehand in r²SCAN+rVV10 in VASP. The learned potential PET-MAD ranked its faces and endings, and with D3 chose the arrangement, and but for magnetic metals and some other magnets set the film's thinning and inner displacements and each slab's far face, which DFT holds as they are. r²SCAN+rVV10 in our DFT code (PAW, 480 eV, dipole correction) relaxed up to 6 Å on each side of the interface, and the same atoms of each slab alone, for up to three pairs of endings. The values are those of the pair with the highest work of separation less the cost of its two cuts, which is the potential's less what the bare slabs gain in DFT. Band edges are those of the unstrained bulk crystals in HSE06, plus any spin–orbit shift from r²SCAN in VASP, lined up by the atoms' potentials in each slab's middle, and followed to the interface along any field there.", "check_against_measurements": {"summary": "The valence offsets were compared with published measurements on 103 pairs, whatever face was measured, and the conduction offsets on 40, many of them derived from measured gaps. They were 0.91 and 0.93 eV off (root mean square). Half of the valence offsets were within 0.38 eV, but 19 missed by over 1 eV, and the worst by 3.9 eV. Sorted afterwards, those with a face that is said to be made neutral by a partly filled plane, or with a warning of a field, did no better than predicting no change, and those with a gap of over 6 eV were about 1.2 eV off. The work and the dipole are unchecked. About a fifth of the library was added after this comparison: most of its magnets, ordered alloys and semimetals, every crystal of over 24 atoms, and those with Pr, Nd or a noble gas.", "properties": {"valence offset": {"bar": "missed, with a mean error in a change of 0.92 eV, against a bar of 0.35 and 1.76 for predicting no change", "least_change_taken_as_resolved": "0.95 eV"}, "conduction offset": {"bar": "missed, with a mean error in a change of 0.70 eV, against a bar of 0.35 and 1.42 for predicting no change", "least_change_taken_as_resolved": "0.95 eV"}}}, "known_limit": "Our DFT code often warns that a k-mesh, which is shifted off Γ, lacks the crystal's symmetry. For 107 bulk crystals with that warning, the HSE06 gaps were within 0.1 eV of VASP's. Its effect on the slabs is untested.", "warnings": ["Only those faces of La₂SiO₅ that have small cells were tried, so it may have one of lower energy.", "Nothing tests how far the two crystals would react in time, or whether this interface could be grown. Other faces, endings or oxygen contents can give very different values."], "caution": "Some of these results are doubtful; see the notes after them.", "substrate": {"formula": "ZnTiO3", "space_group": "R-3", "lattice_lengths_A": [5.069, 5.069, 13.822], "face": "(10-14)", "cells_in_the_ending": 1, "outer_planes_before_relaxing": "O, O₂ at 0.7 Å, ZnTi at 1.1 Å, ZnTi at 1.5 Å (the cut goes through a plane of O₂, and leaves it partly filled, with O)", "on_the_relaxed_bare_face": "each element's outermost atom lies at a depth of 0.0 Å for O, 1.0 Å for Ti and 1.1 Å for Zn", "hse06_gap_eV": 4.76, "r2scan_rvv10_gap_without_spin_orbit_coupling_eV": 3.45, "spin_orbit_coupling_included": true, "bare_ionisation_energy_eV": 8.35, "bare_electron_affinity_eV": 3.59}, "film": {"formula": "La2SiO5", "space_group": "P2_1/c", "lattice_lengths_A": [9.279, 7.502, 7.012], "face": "(10-1)", "cells_in_the_ending": 1, "outer_planes_before_relaxing": "O₂, O₃ at 0.4 Å, La₂Si at 1.0 Å, La₂Si at 1.3 Å", "on_the_relaxed_bare_face": "each element's outermost atom lies at a depth of 0.0 Å for O, 0.8 Å for La and 1.0 Å for Si", "note": "The lattice lengths are the unstrained crystal's, and the bare levels the strained film's.", "hse06_gap_eV": 6.24, "r2scan_rvv10_gap_without_spin_orbit_coupling_eV": 5.07, "spin_orbit_coupling_included": true, "bare_ionisation_energy_eV": 6.88, "bare_electron_affinity_eV": 0.64}, "fit": "1 cell of La₂SiO₅(10-1) on 2 of ZnTiO₃(10-14), with [010] along [20-2-1], in 75.5 Å² and 236 atoms; the film is strained by +4.7% and −0.7% in the plane and −1.4% along its normal", "values": {"valence_offset_eV": 0.02, "conduction_offset_eV": 1.5, "work_of_separation_J_per_m2": 1.34, "shortest_distance_across_A": 2.02, "interface_dipole_eV": -1.45, "alignment": "between types I and II, as the two valence edges are nearly level"}, "standard_errors": {}, "definitions": {"valence_offset_eV": "The film's valence edge less the substrate's.", "conduction_offset_eV": "The film's conduction edge less the substrate's.", "work_of_separation_J_per_m2": "The energy to part the interface into two relaxed slabs, with the film still strained.", "shortest_distance_across_A": "The shortest distance between an atom of the substrate and one of the film.", "interface_dipole_eV": "How far joining raises the film's levels against the substrate's, from where a common vacuum level puts them."}, "search": ["the learned potential PET-MAD, with D3's dispersion, relaxed 32 placings, and has a work of separation of 1.40 J/m² for this one", "ZnTiO₃ ends, before relaxing and in one cell of its face, in O, O₂ at 0.7 Å, ZnTi at 1.1 Å, ZnTi at 1.5 Å (the cut goes through a plane of O₂, and leaves it partly filled, with O)", "La₂SiO₅ ends, before relaxing and in one cell of its face, in O₂, O₃ at 0.4 Å, La₂Si at 1.0 Å, La₂Si at 1.3 Å"], "other_endings": [], "bonding": "shortest distance across 2.02 Å (O–Ti, the film's atom first); contacts within 1.17 times their covalent radii and 0.7 Å of both atoms' shortest: O–Ti 2.6 per nm² at 2.02–2.10 Å, O–Zn 1.3 per nm² at 2.04 Å, La–O 6.6 per nm² at 2.40–2.85 Å", "structure": {"cell_A": [[0.0, 7.449, 0.0], [-10.139, 0.0, 0.0], [0.0, 0.0, 50.4]], "symbols": "O O O Ti Zn Zn Ti O O O O O O Ti Zn Zn Ti O O O O O O Ti Zn Zn Ti O O O O O O Ti Zn Zn Ti O O O O O O Ti Zn Zn Ti O O O O O O Ti Zn Zn Ti O O O O O O Ti Zn Zn Ti O O O O O O Ti Zn Zn Ti O O O O O O Ti Zn Zn Ti O O O O O O Ti Zn Zn Ti O O O O O O Ti Zn Zn Ti O O O O O O Ti Zn Zn Ti O O O O O O Ti Zn Zn Ti O O O O O O Ti Zn Zn Ti O O O O O O O O La La Si Si La La O O O O O O O O O O La La Si Si La La O O O O O O O O O O La La Si Si La La O O O O O O O O O O La La Si Si La La O O O O O O O O O O La La Si Si La La O O O O O O O O O O La La Si Si La La O O O O O", "substrate_atoms": 140, "positions_from_the_learned_potential_A": [[-1.58, 0.07, 6.58], [-0.71, 4.83, 7.27], [-4.32, 1.16, 7.26], [-5.32, 6.61, 7.53], [-5.19, 2.86, 7.73], [-2.48, 4.57, 8.12], [-2.69, 0.66, 7.88], [-3.49, 6.26, 8.08], [-1.97, 2.45, 8.27], [-1.08, 7.14, 9.07], [-4.1, 3.59, 9.24], [-3.29, 0.89, 9.94], [-1.72, 4.52, 10.05], [-2.57, 2.58, 10.24], [-2.56, 6.35, 10.36], [-5.11, 0.45, 10.62], [-5.09, 4.13, 10.74], [-0.88, 2.24, 10.96], [-4.37, 5.84, 11.03], [-3.54, 3.18, 11.75], [-1.55, 7.0, 11.95], [-0.7, 4.36, 12.67], [-4.22, 0.5, 12.7], [-5.07, 6.08, 12.98], [-5.07, 2.29, 13.05], [-2.53, 3.91, 13.37], [-2.53, 0.12, 13.44], [-3.39, 5.7, 13.72], [-1.83, 1.84, 13.75], [-0.98, 6.65, 14.47], [-4.09, 3.0, 14.67], [-3.23, 0.36, 15.38], [-1.68, 3.95, 15.42], [-2.53, 2.08, 15.69], [-2.53, 5.74, 15.77], [-5.07, 7.36, 16.08], [-5.07, 3.57, 16.16], [-0.85, 1.7, 16.43], [-4.37, 5.29, 16.47], [-3.52, 2.65, 17.18], [-1.55, 6.45, 17.38], [-0.7, 3.81, 18.1], [-4.22, 7.4, 18.13], [-5.07, 5.53, 18.41], [-5.07, 1.74, 18.48], [-2.53, 3.36, 18.8], [-2.53, 7.02, 18.87], [-3.39, 5.15, 19.15], [-1.83, 1.29, 19.18], [-0.98, 6.1, 19.9], [-4.06, 2.45, 20.07], [-3.22, 7.27, 20.81], [-1.66, 3.4, 20.91], [-2.49, 1.51, 21.1], [-2.48, 5.22, 21.23], [-5.06, 6.77, 21.43], [-5.05, 3.07, 21.51], [-0.84, 1.14, 21.88], [-4.34, 4.76, 21.83], [-3.53, 2.07, 22.58], [-1.52, 5.95, 22.85], [-0.67, 3.24, 23.62], [-4.16, 6.86, 23.51], [-5.0, 5.0, 23.81], [-5.11, 1.11, 23.65], [-2.55, 2.87, 24.07], [-2.53, 6.58, 24.38], [-3.32, 4.63, 24.51], [-1.91, 0.89, 24.56], [-0.96, 5.56, 25.34], [-6.65, 0.07, 6.58], [-5.78, 4.83, 7.27], [-9.39, 1.16, 7.26], [-0.25, 6.61, 7.53], [-0.13, 2.86, 7.73], [-7.55, 4.57, 8.12], [-7.76, 0.66, 7.88], [-8.56, 6.26, 8.08], [-7.04, 2.45, 8.27], [-6.15, 7.14, 9.07], [-9.17, 3.59, 9.24], [-8.35, 0.89, 9.94], [-6.78, 4.52, 10.05], [-7.64, 2.58, 10.24], [-7.63, 6.35, 10.36], [-0.04, 0.45, 10.62], [-0.02, 4.13, 10.74], [-5.95, 2.24, 10.96], [-9.44, 5.84, 11.03], [-8.61, 3.18, 11.75], [-6.62, 7.0, 11.95], [-5.77, 4.36, 12.67], [-9.29, 0.5, 12.7], [-10.14, 6.08, 12.98], [-10.14, 2.29, 13.05], [-7.6, 3.91, 13.37], [-7.6, 0.12, 13.44], [-8.46, 5.7, 13.72], [-6.9, 1.84, 13.75], [-6.05, 6.65, 14.47], [-9.16, 3.0, 14.67], [-8.3, 0.36, 15.38], [-6.75, 3.95, 15.42], [-7.6, 2.08, 15.69], [-7.6, 5.74, 15.77], [-10.14, 7.36, 16.08], [-10.14, 3.57, 16.16], [-5.92, 1.7, 16.43], [-9.44, 5.29, 16.47], [-8.59, 2.65, 17.18], [-6.62, 6.45, 17.38], [-5.77, 3.81, 18.1], [-9.29, 7.4, 18.13], [-10.14, 5.53, 18.41], [-10.14, 1.74, 18.48], [-7.6, 3.36, 18.8], [-7.6, 7.02, 18.87], [-8.46, 5.15, 19.15], [-6.9, 1.29, 19.18], [-6.07, 6.09, 19.89], [-9.16, 2.44, 20.14], [-8.32, 7.26, 20.83], [-6.76, 3.41, 20.86], [-7.62, 1.51, 21.12], [-7.62, 5.2, 21.23], [-0.01, 6.79, 21.52], [-10.12, 3.02, 21.64], [-5.91, 1.13, 21.78], [-9.45, 4.73, 21.9], [-8.55, 2.06, 22.68], [-6.61, 5.88, 22.82], [-5.61, 3.22, 23.48], [-9.21, 6.81, 23.65], [-10.14, 5.03, 23.87], [-10.11, 1.14, 23.94], [-7.34, 2.74, 24.17], [-7.49, 6.47, 24.39], [-8.48, 4.38, 24.54], [-6.77, 0.7, 24.63], [-5.91, 5.63, 25.24], [-7.0, 7.13, 43.82], [-0.53, 3.82, 43.53], [-3.07, 5.06, 43.3], [-8.39, 2.14, 43.22], [-3.22, 1.2, 43.11], [-8.38, 4.99, 42.99], [-4.67, 6.85, 42.91], [-7.58, 0.81, 42.77], [-1.61, 4.68, 42.66], [-4.41, 3.06, 42.47], [-0.73, 1.62, 42.49], [-6.1, 4.85, 42.23], [-0.78, 5.92, 42.07], [-6.2, 1.23, 41.93], [-8.66, 7.35, 41.9], [-2.08, 3.5, 41.57], [-8.54, 4.52, 40.75], [-1.98, 0.61, 40.4], [-4.44, 6.73, 40.42], [-9.91, 2.16, 40.28], [-4.67, 3.09, 40.16], [-9.92, 6.67, 39.95], [-6.2, 4.94, 39.82], [-9.12, 3.42, 39.65], [-3.07, 7.15, 39.58], [-6.01, 1.2, 39.42], [-2.3, 2.88, 39.29], [-7.5, 6.79, 39.06], [-2.31, 5.88, 38.95], [-7.75, 2.98, 38.84], [-0.04, 4.32, 38.78], [-3.67, 0.81, 38.49], [-10.07, 7.21, 37.61], [-3.56, 3.7, 37.32], [-5.99, 5.04, 37.26], [-1.3, 2.15, 37.16], [-6.2, 1.24, 37.04], [-1.3, 5.14, 36.79], [-7.72, 6.82, 36.67], [-0.52, 0.88, 36.54], [-4.62, 4.59, 36.44], [-7.56, 3.09, 36.29], [-3.87, 1.4, 36.18], [-9.05, 4.95, 35.92], [-3.83, 5.84, 35.8], [-9.29, 1.26, 35.7], [-1.59, 0.01, 35.65], [-5.21, 3.5, 35.35], [-1.46, 4.52, 34.47], [-5.09, 0.56, 34.18], [-7.52, 6.75, 34.12], [-2.84, 2.18, 34.02], [-7.76, 3.07, 33.91], [-2.81, 6.62, 33.65], [-9.25, 4.93, 33.54], [-2.04, 3.43, 33.38], [-6.16, 7.14, 33.29], [-9.08, 1.2, 33.15], [-5.37, 2.88, 33.04], [-0.47, 6.78, 32.78], [-5.37, 5.87, 32.67], [-0.68, 2.98, 32.56], [-3.11, 4.32, 32.5], [-6.74, 0.81, 32.21], [-3.0, 7.21, 31.33], [-6.59, 3.82, 31.02], [-9.03, 5.12, 31.02], [-4.45, 2.02, 30.88], [-9.32, 1.28, 30.77], [-4.37, 5.13, 30.44], [-0.65, 6.85, 30.37], [-3.57, 0.84, 30.23], [-7.66, 4.75, 30.18], [-0.5, 3.16, 30.03], [-6.94, 1.52, 29.9], [-2.05, 4.98, 29.58], [-6.89, 6.02, 29.55], [-2.19, 1.36, 29.5], [-4.4, 7.22, 29.29], [-8.26, 3.66, 29.1], [-4.81, 4.49, 27.9], [-7.97, 0.99, 27.88], [-0.18, 7.07, 27.91], [-5.35, 1.82, 28.11], [-0.74, 3.18, 27.66], [-5.75, 6.88, 27.27], [-2.42, 4.8, 27.16], [-5.12, 3.05, 27.09], [-9.04, 0.14, 27.02], [-1.92, 1.16, 26.98], [-8.69, 3.53, 26.79], [-3.31, 6.8, 26.28], [-8.18, 6.35, 26.37], [-3.65, 2.74, 26.37], [-6.46, 3.12, 26.17], [-9.63, 1.24, 25.93]], "relaxed_positions_A": [[-1.58, 0.07, 6.58], [-0.71, 4.83, 7.27], [-4.32, 1.16, 7.26], [-5.32, 6.61, 7.53], [-5.19, 2.86, 7.73], [-2.48, 4.57, 8.12], [-2.69, 0.66, 7.88], [-3.49, 6.26, 8.08], [-1.97, 2.45, 8.27], [-1.08, 7.14, 9.07], [-4.1, 3.59, 9.24], [-3.29, 0.89, 9.94], [-1.72, 4.52, 10.05], [-2.57, 2.58, 10.24], [-2.56, 6.35, 10.36], [-5.11, 0.45, 10.62], [-5.09, 4.13, 10.74], [-0.88, 2.24, 10.96], [-4.37, 5.84, 11.03], [-3.54, 3.18, 11.75], [-1.55, 7.0, 11.95], [-0.7, 4.36, 12.67], [-4.22, 0.5, 12.7], [-5.07, 6.08, 12.98], [-5.07, 2.29, 13.05], [-2.53, 3.91, 13.37], [-2.53, 0.12, 13.44], [-3.39, 5.7, 13.72], [-1.83, 1.84, 13.75], [-0.98, 6.65, 14.47], [-4.09, 3.0, 14.67], [-3.23, 0.36, 15.38], [-1.68, 3.95, 15.42], [-2.53, 2.08, 15.69], [-2.53, 5.74, 15.77], [-5.07, 7.36, 16.08], [-5.07, 3.57, 16.16], [-0.85, 1.7, 16.43], [-4.37, 5.29, 16.47], [-3.52, 2.65, 17.18], [-1.55, 6.45, 17.38], [-0.7, 3.81, 18.1], [-4.22, 7.4, 18.13], [-5.07, 5.53, 18.41], [-5.07, 1.74, 18.48], [-2.53, 3.36, 18.8], [-2.53, 7.02, 18.87], [-3.39, 5.15, 19.15], [-1.83, 1.29, 19.18], [-0.98, 6.1, 19.9], [-4.05, 2.46, 20.06], [-3.22, 7.26, 20.8], [-1.66, 3.4, 20.9], [-2.5, 1.51, 21.11], [-2.48, 5.22, 21.25], [-5.06, 6.77, 21.44], [-5.05, 3.07, 21.51], [-0.84, 1.14, 21.87], [-4.35, 4.76, 21.83], [-3.53, 2.08, 22.58], [-1.52, 5.95, 22.85], [-0.68, 3.24, 23.61], [-4.17, 6.87, 23.51], [-5.0, 5.01, 23.81], [-5.12, 1.13, 23.66], [-2.57, 2.87, 24.09], [-2.54, 6.59, 24.41], [-3.33, 4.64, 24.51], [-1.91, 0.89, 24.56], [-0.97, 5.56, 25.35], [-6.65, 0.07, 6.58], [-5.78, 4.83, 7.27], [-9.39, 1.16, 7.26], [-0.25, 6.61, 7.53], [-0.13, 2.86, 7.73], [-7.55, 4.57, 8.12], [-7.76, 0.66, 7.88], [-8.56, 6.26, 8.08], [-7.04, 2.45, 8.27], [-6.15, 7.14, 9.07], [-9.17, 3.59, 9.24], [-8.35, 0.89, 9.94], [-6.78, 4.52, 10.05], [-7.64, 2.58, 10.24], [-7.63, 6.35, 10.36], [-0.04, 0.45, 10.62], [-0.02, 4.13, 10.74], [-5.95, 2.24, 10.96], [-9.44, 5.84, 11.03], [-8.61, 3.18, 11.75], [-6.62, 7.0, 11.95], [-5.77, 4.36, 12.67], [-9.29, 0.5, 12.7], [-10.14, 6.08, 12.98], [-10.14, 2.29, 13.05], [-7.6, 3.91, 13.37], [-7.6, 0.12, 13.44], [-8.46, 5.7, 13.72], [-6.9, 1.84, 13.75], [-6.05, 6.65, 14.47], [-9.16, 3.0, 14.67], [-8.3, 0.36, 15.38], [-6.75, 3.95, 15.42], [-7.6, 2.08, 15.69], [-7.6, 5.74, 15.77], [-10.14, 7.36, 16.08], [-10.14, 3.57, 16.16], [-5.92, 1.7, 16.43], [-9.44, 5.29, 16.47], [-8.59, 2.65, 17.18], [-6.62, 6.45, 17.38], [-5.77, 3.81, 18.1], [-9.29, 7.4, 18.13], [-10.14, 5.53, 18.41], [-10.14, 1.74, 18.48], [-7.6, 3.36, 18.8], [-7.6, 7.02, 18.87], [-8.46, 5.15, 19.15], [-6.9, 1.29, 19.18], [-6.07, 6.09, 19.88], [-9.16, 2.44, 20.14], [-8.32, 7.26, 20.82], [-6.76, 3.41, 20.85], [-7.63, 1.51, 21.13], [-7.62, 5.19, 21.24], [-0.01, 6.79, 21.54], [-10.13, 3.03, 21.65], [-5.91, 1.13, 21.77], [-9.46, 4.74, 21.9], [-8.55, 2.06, 22.68], [-6.62, 5.88, 22.82], [-5.61, 3.22, 23.47], [-9.21, 6.81, 23.65], [-10.15, 5.03, 23.88], [-10.11, 1.15, 23.96], [-7.34, 2.74, 24.18], [-7.5, 6.47, 24.4], [-8.49, 4.38, 24.54], [-6.79, 0.71, 24.62], [-5.93, 5.64, 25.25], [-6.99, 7.14, 43.84], [-0.52, 3.83, 43.55], [-3.07, 5.07, 43.31], [-8.39, 2.15, 43.24], [-3.21, 1.21, 43.13], [-8.37, 5.0, 43.01], [-4.66, 6.86, 42.93], [-7.58, 0.82, 42.79], [-1.61, 4.69, 42.68], [-4.41, 3.07, 42.49], [-0.73, 1.63, 42.51], [-6.1, 4.86, 42.25], [-0.77, 5.93, 42.08], [-6.2, 1.24, 41.95], [-8.66, 7.36, 41.92], [-2.08, 3.51, 41.59], [-8.54, 4.53, 40.76], [-1.97, 0.62, 40.42], [-4.43, 6.74, 40.44], [-9.91, 2.17, 40.3], [-4.66, 3.1, 40.18], [-9.91, 6.68, 39.97], [-6.19, 4.95, 39.84], [-9.12, 3.43, 39.67], [-3.07, 7.16, 39.59], [-6.01, 1.21, 39.44], [-2.29, 2.89, 39.31], [-7.5, 6.8, 39.07], [-2.31, 5.89, 38.97], [-7.75, 2.99, 38.85], [-0.03, 4.33, 38.8], [-3.66, 0.82, 38.51], [-10.06, 7.22, 37.63], [-3.56, 3.71, 37.34], [-5.98, 5.05, 37.28], [-1.3, 2.16, 37.18], [-6.2, 1.25, 37.06], [-1.29, 5.15, 36.8], [-7.72, 6.83, 36.69], [-0.51, 0.89, 36.56], [-4.62, 4.6, 36.46], [-7.55, 3.1, 36.3], [-3.86, 1.41, 36.19], [-9.04, 4.96, 35.94], [-3.83, 5.85, 35.82], [-9.28, 1.27, 35.71], [-1.58, 0.02, 35.67], [-5.2, 3.51, 35.37], [-1.46, 4.53, 34.49], [-5.09, 0.57, 34.2], [-7.52, 6.76, 34.14], [-2.84, 2.19, 34.03], [-7.75, 3.08, 33.92], [-2.8, 6.63, 33.67], [-9.24, 4.94, 33.56], [-2.04, 3.44, 33.4], [-6.15, 7.15, 33.3], [-9.08, 1.21, 33.17], [-5.37, 2.89, 33.06], [-0.47, 6.79, 32.8], [-5.36, 5.88, 32.69], [-0.68, 2.99, 32.58], [-3.1, 4.33, 32.52], [-6.73, 0.82, 32.23], [-3.0, 7.22, 31.35], [-6.58, 3.84, 31.01], [-9.02, 5.13, 31.02], [-4.45, 2.03, 30.86], [-9.31, 1.29, 30.78], [-4.36, 5.14, 30.47], [-0.65, 6.87, 30.41], [-3.56, 0.84, 30.24], [-7.65, 4.77, 30.17], [-0.48, 3.17, 30.06], [-6.93, 1.53, 29.93], [-2.04, 4.97, 29.59], [-6.88, 6.04, 29.54], [-2.16, 1.37, 29.52], [-4.35, 7.22, 29.27], [-8.26, 3.68, 29.08], [-4.8, 4.47, 27.91], [-7.98, 0.97, 27.89], [-0.2, 7.05, 27.92], [-5.34, 1.79, 28.08], [-0.75, 3.19, 27.66], [-5.78, 6.87, 27.3], [-2.41, 4.82, 27.2], [-5.11, 3.04, 27.09], [-9.05, 0.12, 27.03], [-1.93, 1.17, 27.0], [-8.69, 3.49, 26.79], [-3.3, 6.81, 26.26], [-8.19, 6.34, 26.37], [-3.64, 2.75, 26.35], [-6.44, 3.15, 26.16], [-9.64, 1.23, 25.94]], "largest_force_eV_per_A": 0.033}, "notes_on_the_results": {"warnings": ["ZnTiO₃'s bare levels, and so the dipole, are those of its partly filled plane, and may be far from a real surface's. So may the line-up, where the crystals hardly bond.", "The joined cell has rearranged, moving an atom of O in La₂SiO₅ by 1.2 Å, and another search could end elsewhere."]}, "run_times": ["structure search with the learned potential PET-MAD and D3 (236 atoms): 532 s on 16 vCPUs (AMD EPYC).", "r²SCAN+rVV10 potentials and edges of a bulk crystal in our DFT code, 2 runs (10 to 32 atoms): 10 to 19 s each on 16 vCPUs (AMD EPYC, Intel Xeon).", "HSE06 band edges of a bulk crystal in our DFT code (10 atoms): 10 s on 16 vCPUs (AMD EPYC).", "HSE06 band edges of a bulk crystal in our DFT code (32 atoms): 12 s on 60 vCPUs (AMD EPYC).", "r²SCAN+rVV10 relaxation of a slab in our DFT code, 3 runs (96 to 236 atoms): 81 to 1,111 s each on 16 vCPUs (Intel Xeon).", "r²SCAN+rVV10 single point of a slab in our DFT code, 3 runs (96 to 236 atoms): 120 to 447 s each on 16 vCPUs (Intel Xeon)."]}